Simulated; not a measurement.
{"material": "Pmmn TaNi₃(001) on P6₃/mmc MoSe₂(0001)", "family": "metals on semiconductors and insulators", "design": {"substrate": "MoSe2", "film": "TaNi3", "fit": 1}, "method": "One abrupt interface between two stoichiometric slabs in vacuum, at 0 K, with the film strained to the substrate. Each crystal was relaxed beforehand in r²SCAN+rVV10 in VASP. The learned potential PET-MAD ranked its faces and endings, and with D3 chose the arrangement, and but for a ferromagnet set the film's thinning and inner displacements and each slab's far face, which DFT holds as they are. r²SCAN+rVV10 in our DFT code (PAW, 480 eV, dipole correction) relaxed up to 6 Å on each side of the interface, and the same atoms of each slab alone, for up to three pairs of endings. The values are those of the pair with the highest work of separation less what its two cuts cost in the potential. Band edges are those of the unstrained bulk crystals in HSE06, plus any spin–orbit shift from r²SCAN in VASP, lined up by the atoms' potentials in each slab's middle, and followed to the interface along any field there.", "check_against_measurements": {"summary": "The barriers were compared with published measurements on 249 pairs, whatever face was measured and with a pair's two barriers related by its measured gap, and were 0.45 eV off for electrons and 0.53 for holes (root mean square), with the largest misses on wide gaps. Their differences between two substrates under one metal beat predicting none, though for electrons only narrowly without the gaps of over 5 eV, but those between two metals on one substrate didn't: they were 0.44 eV off against 0.38, though 70% of those measured at 0.2 eV or more had the right sign. The works were compared with those of 62 pairs, mostly from liquid drops on ceramics or glass and then raised by 28% (the median by which the solid metals' calculated surface energies exceed their liquids' measured surface tensions), and were 0.76 J/m² too high on average, most of all on nitrides, SiC and diamond, and their differences were worse than predicting none (1.04 against 0.54 J/m²). The dipole is unchecked. Where two metals' barriers were calculated to differ by 0.65 eV or more, the measured difference was typically a third of that, so a ranking of metals is the calculation's, and may not hold in real contacts. The 25 electron barriers that were calculated at 0.6 eV or less, with 1.5 eV or more for holes, were 0.5 eV too low on average. About a fifth of the library was added after this comparison: most of its magnets, ordered alloys and semimetals, every crystal of over 24 atoms, and those with Pr, Nd or a noble gas. Eleven electron barriers with those metals, seven of them Cr's, were then 0.77 eV off, or 0.43 without Cr on BN, which was 2.2 eV too low. Three more were stopped unfinished.", "properties": {"electron barrier": {"bar": "missed, with an error in a change of substrate of 0.63 eV, against a bar of 0.40 and 1.31 for predicting no change", "least_change_taken_as_resolved": "0.65 eV"}, "hole barrier": {"bar": "missed, with an error in a change of substrate of 0.80 eV, against a bar of 0.40 and 1.71 for predicting no change", "least_change_taken_as_resolved": "0.8 eV"}}, "failed": {"a barrier's change between two metals on one substrate": "an error of 0.44 eV, against a bar of 0.40 and 0.38 for predicting no change", "work of separation": "an error in a change of 1.04 J/m², against a bar of 0.45 and 0.54 for predicting no change"}}, "known_limit": "Against measurements of liquid metals on crystals with a gap, this method's works of separation did worse than predicting no change. They are those of ideal, clean faces, and can be many times the measured ones, above all on diamond, SiC and nitrides.", "warnings": ["Nothing tests whether the two crystals would react, or whether this interface could be grown. Other faces, endings or oxygen contents can give very different values."], "substrate": {"formula": "MoSe2", "space_group": "P6_3/mmc", "lattice_lengths_A": [3.31, 3.31, 13.126], "face": "(0001)", "cells_in_the_ending": 1, "outer_planes_before_relaxing": "Se, Mo at 1.7 Å", "hse06_gap_eV": 1.4, "spin_orbit_coupling_included": true, "bare_ionisation_energy_eV": 5.4, "bare_electron_affinity_eV": 4.0}, "film": {"formula": "TaNi3", "space_group": "Pmmn", "lattice_lengths_A": [4.198, 5.043, 4.493], "face": "(001)", "cells_in_the_ending": 1, "outer_planes_before_relaxing": "Ni₂, TaNi at 0.8 Å, TaNi at 2.3 Å", "bare_work_function_eV": 4.97}, "fit": "4 cells of TaNi₃(001) on 9 of MoSe₂(0001), with [2-10] along [11-20], in 85.4 Å² and 204 atoms; the film is strained by +2.4% and −1.6% in the plane and −0.1% along its normal", "values": {"electron_barrier_eV": 0.59, "hole_barrier_eV": 0.81, "work_of_separation_J_per_m2": 1.24, "shortest_distance_across_A": 2.27, "interface_dipole_eV": 0.38}, "standard_errors": {}, "definitions": {"electron_barrier_eV": "The substrate's conduction edge less the Fermi level.", "hole_barrier_eV": "The Fermi level less the substrate's valence edge.", "work_of_separation_J_per_m2": "The energy to part the interface into two relaxed slabs, with the film still strained.", "shortest_distance_across_A": "The shortest distance between an atom of the substrate and one of the film.", "interface_dipole_eV": "How far joining raises the film's levels against the substrate's, from where a common vacuum level puts them."}, "search": ["the learned potential PET-MAD, with D3's dispersion, relaxed 32 placings, and has a work of separation of 1.54 J/m² for this one", "MoSe₂ ends, before relaxing and in one cell of its face, in Se, Mo at 1.7 Å", "TaNi₃ ends, before relaxing and in one cell of its face, in Ni₂, TaNi at 0.8 Å, TaNi at 2.3 Å"], "other_endings": [], "bonding": "shortest distance across 2.27 Å (Ni–Se, the film's atom first); contacts within 1.17 times their covalent radii and 0.7 Å of both atoms' shortest: Ni–Se 10.5 per nm² at 2.27–2.49 Å, Ta–Se 2.3 per nm² at 2.95 Å", "structure": {"cell_A": [[9.93, 0.0, 0.0], [-4.965, 8.6, 0.0], [0.0, 0.0, 50.4]], "symbols": "Se Mo Se Se Mo Se Se Mo Se Se Mo Se Se Mo Se Se Mo Se Se Mo Se Se Mo Se Se Mo Se Se Mo Se Se Mo Se Se Mo Se Se Mo Se Se Mo Se Se Mo Se Se Mo Se Se Mo Se Se Mo Se Se Mo Se Se Mo Se Se Mo Se Se Mo Se Se Mo Se Se Mo Se Se Mo Se Se Mo Se Se Mo Se Se Mo Se Se Mo Se Se Mo Se Se Mo Se Se Mo Se Se Mo Se Se Mo Se Se Mo Se Se Mo Se Ni Ni Ni Ta Ta Ni Ni Ni Ni Ni Ni Ta Ta Ni Ni Ni Ni Ni Ni Ta Ta Ni Ni Ni Ni Ni Ni Ta Ta Ni Ni Ni Ni Ni Ni Ta Ta Ni Ni Ni Ni Ni Ni Ta Ta Ni Ni Ni Ni Ni Ni Ta Ta Ni Ni Ni Ni Ni Ni Ta Ta Ni Ni Ni Ni Ni Ni Ta Ta Ni Ni Ni Ni Ni Ni Ta Ta Ni Ni Ni Ni Ni Ni Ta Ta Ni Ni Ni Ni Ni Ni Ta Ta Ni Ni Ni", "substrate_atoms": 108, "positions_from_the_learned_potential_A": [[1.66, 0.96, 6.7], [0.0, 1.91, 8.36], [1.66, 0.95, 10.01], [0.0, 1.91, 13.29], [1.66, 0.96, 14.95], [0.0, 1.91, 16.61], [1.66, 0.96, 19.85], [0.0, 1.91, 21.51], [1.66, 0.96, 23.17], [-0.02, 1.9, 26.42], [1.64, 0.96, 28.06], [-0.04, 1.89, 29.8], [0.0, 3.82, 6.7], [-1.65, 4.78, 8.36], [0.0, 3.82, 10.01], [-1.66, 4.78, 13.29], [0.0, 3.82, 14.95], [-1.66, 4.78, 16.61], [0.0, 3.82, 19.85], [-1.66, 4.78, 21.51], [0.0, 3.82, 23.17], [-1.65, 4.77, 26.4], [-0.0, 3.81, 28.06], [-1.68, 4.79, 29.66], [-1.65, 6.69, 6.7], [-3.31, 7.64, 8.36], [-1.65, 6.69, 10.01], [-3.31, 7.64, 13.29], [-1.66, 6.69, 14.95], [-3.31, 7.64, 16.61], [-1.66, 6.69, 19.85], [-3.31, 7.64, 21.51], [-1.66, 6.69, 23.17], [-3.31, 7.65, 26.4], [-1.63, 6.7, 28.03], [-3.31, 7.62, 29.65], [4.97, 0.96, 6.7], [3.31, 1.91, 8.36], [4.97, 0.95, 10.01], [3.31, 1.91, 13.29], [4.96, 0.96, 14.95], [3.31, 1.91, 16.61], [4.96, 0.96, 19.85], [3.31, 1.91, 21.51], [4.96, 0.96, 23.17], [3.31, 1.9, 26.4], [4.98, 0.95, 28.05], [3.32, 1.93, 29.67], [3.31, 3.82, 6.7], [1.66, 4.78, 8.36], [3.31, 3.82, 10.01], [1.66, 4.78, 13.29], [3.31, 3.82, 14.95], [1.66, 4.78, 16.61], [3.31, 3.82, 19.85], [1.66, 4.78, 21.51], [3.31, 3.82, 23.17], [1.65, 4.78, 26.4], [3.33, 3.83, 28.02], [1.68, 4.78, 29.67], [1.66, 6.69, 6.7], [0.0, 7.64, 8.36], [1.66, 6.69, 10.01], [0.0, 7.64, 13.29], [1.66, 6.69, 14.95], [0.0, 7.64, 16.61], [1.66, 6.69, 19.85], [0.0, 7.64, 21.51], [1.66, 6.69, 23.17], [0.01, 7.65, 26.39], [1.65, 6.7, 28.05], [-0.0, 7.65, 29.78], [8.28, 0.96, 6.7], [6.62, 1.91, 8.36], [8.28, 0.95, 10.01], [6.62, 1.91, 13.29], [8.27, 0.96, 14.95], [6.62, 1.91, 16.61], [8.27, 0.96, 19.85], [6.62, 1.91, 21.51], [8.27, 0.96, 23.17], [6.62, 1.9, 26.4], [8.26, 0.95, 28.09], [6.61, 1.93, 29.74], [6.62, 3.82, 6.7], [4.97, 4.78, 8.36], [6.62, 3.82, 10.01], [4.96, 4.78, 13.29], [6.62, 3.82, 14.95], [4.96, 4.78, 16.61], [6.62, 3.82, 19.85], [4.96, 4.78, 21.51], [6.62, 3.82, 23.17], [4.96, 4.78, 26.36], [6.59, 3.82, 28.04], [4.96, 4.77, 29.74], [4.97, 6.69, 6.7], [3.31, 7.64, 8.36], [4.97, 6.69, 10.01], [3.31, 7.64, 13.29], [4.96, 6.69, 14.95], [3.31, 7.64, 16.61], [4.96, 6.69, 19.85], [3.31, 7.64, 21.51], [4.96, 6.69, 23.17], [3.3, 7.65, 26.4], [4.95, 6.67, 28.04], [3.32, 7.62, 29.74], [5.73, 3.79, 43.7], [6.96, 1.66, 43.7], [-1.72, 3.8, 43.05], [-2.96, 5.95, 42.9], [6.35, 2.73, 41.58], [5.1, 4.88, 41.41], [-2.34, 4.88, 40.72], [-1.1, 2.72, 40.72], [5.72, 3.8, 39.29], [6.97, 1.65, 39.29], [-1.72, 3.8, 38.57], [-2.97, 5.95, 38.44], [6.34, 2.73, 37.1], [5.1, 4.88, 36.97], [-2.34, 4.87, 36.24], [-1.11, 2.73, 36.25], [5.73, 3.8, 34.8], [6.95, 1.66, 34.82], [-1.74, 3.79, 34.08], [-2.98, 5.94, 33.98], [6.35, 2.72, 32.61], [5.09, 4.87, 32.22], [-2.27, 4.87, 31.86], [-1.06, 2.74, 31.87], [3.25, 8.09, 43.7], [4.48, 5.96, 43.7], [-4.2, 8.1, 43.05], [-0.48, 1.65, 42.9], [3.86, 7.03, 41.58], [7.59, 0.58, 41.41], [0.14, 0.58, 40.72], [-3.58, 7.02, 40.72], [3.24, 8.1, 39.29], [4.48, 5.95, 39.29], [-4.21, 8.1, 38.57], [-0.48, 1.65, 38.44], [3.86, 7.03, 37.1], [7.58, 0.58, 36.97], [0.14, 0.57, 36.25], [-3.59, 7.03, 36.24], [3.25, 8.08, 34.82], [4.48, 5.95, 34.8], [-4.22, 8.1, 34.08], [-0.49, 1.65, 34.02], [3.86, 7.03, 32.6], [7.59, 0.57, 32.55], [0.17, 0.6, 31.87], [-3.55, 7.09, 31.86], [2.01, 1.64, 43.7], [-1.73, 8.11, 43.7], [4.49, 1.65, 43.05], [3.24, 3.8, 42.9], [2.62, 0.58, 41.58], [1.38, 2.73, 41.41], [3.86, 2.73, 40.72], [5.11, 0.57, 40.72], [2.0, 1.65, 39.29], [-1.72, 8.1, 39.29], [4.48, 1.65, 38.57], [3.24, 3.8, 38.44], [2.62, 0.58, 37.1], [1.38, 2.73, 36.97], [3.87, 2.72, 36.24], [5.1, 0.58, 36.24], [2.01, 1.65, 34.84], [-1.73, 8.1, 34.83], [4.5, 1.66, 34.07], [3.27, 3.82, 33.98], [2.62, 0.58, 32.69], [1.4, 2.73, 32.6], [3.81, 2.65, 31.84], [5.09, 0.55, 31.82], [-0.47, 5.94, 43.7], [0.75, 3.81, 43.7], [2.0, 5.95, 43.05], [0.76, 8.1, 42.9], [0.14, 4.88, 41.58], [-1.1, 7.03, 41.41], [1.38, 7.03, 40.72], [2.62, 4.87, 40.72], [-0.48, 5.95, 39.29], [0.76, 3.8, 39.29], [2.0, 5.95, 38.57], [0.76, 8.1, 38.44], [0.14, 4.88, 37.1], [-1.1, 7.03, 36.97], [1.38, 7.02, 36.24], [2.62, 4.88, 36.24], [-0.48, 5.95, 34.83], [0.76, 3.81, 34.84], [2.01, 5.96, 34.07], [0.76, 8.1, 33.98], [0.14, 4.87, 32.69], [-1.11, 7.02, 32.55], [1.36, 7.03, 31.82], [2.53, 4.87, 31.84]], "relaxed_positions_A": [[1.66, 0.96, 6.7], [0.0, 1.91, 8.36], [1.66, 0.95, 10.01], [0.0, 1.91, 13.29], [1.66, 0.96, 14.95], [0.0, 1.91, 16.61], [1.66, 0.96, 19.85], [0.0, 1.91, 21.51], [1.66, 0.96, 23.17], [-0.02, 1.91, 26.42], [1.64, 0.99, 28.06], [-0.02, 1.91, 29.81], [0.0, 3.82, 6.7], [-1.65, 4.78, 8.36], [0.0, 3.82, 10.01], [-1.66, 4.78, 13.29], [0.0, 3.82, 14.95], [-1.66, 4.78, 16.61], [0.0, 3.82, 19.85], [-1.66, 4.78, 21.51], [0.0, 3.82, 23.17], [-1.63, 4.78, 26.4], [0.02, 3.8, 28.06], [-1.68, 4.79, 29.66], [-1.65, 6.69, 6.7], [-3.31, 7.64, 8.36], [-1.65, 6.69, 10.01], [-3.31, 7.64, 13.29], [-1.66, 6.69, 14.95], [-3.31, 7.64, 16.61], [-1.66, 6.69, 19.85], [-3.31, 7.64, 21.51], [-1.66, 6.69, 23.17], [-3.3, 7.67, 26.4], [-1.63, 6.71, 28.04], [-3.32, 7.62, 29.66], [4.97, 0.96, 6.7], [3.31, 1.91, 8.36], [4.97, 0.95, 10.01], [3.31, 1.91, 13.29], [4.96, 0.96, 14.95], [3.31, 1.91, 16.61], [4.96, 0.96, 19.85], [3.31, 1.91, 21.51], [4.96, 0.96, 23.17], [3.32, 1.9, 26.4], [4.99, 0.94, 28.05], [3.34, 1.96, 29.68], [3.31, 3.82, 6.7], [1.66, 4.78, 8.36], [3.31, 3.82, 10.01], [1.66, 4.78, 13.29], [3.31, 3.82, 14.95], [1.66, 4.78, 16.61], [3.31, 3.82, 19.85], [1.66, 4.78, 21.51], [3.31, 3.82, 23.17], [1.65, 4.8, 26.4], [3.34, 3.85, 28.0], [1.71, 4.79, 29.68], [1.66, 6.69, 6.7], [0.0, 7.64, 8.36], [1.66, 6.69, 10.01], [0.0, 7.64, 13.29], [1.66, 6.69, 14.95], [0.0, 7.64, 16.61], [1.66, 6.69, 19.85], [0.0, 7.64, 21.51], [1.66, 6.69, 23.17], [0.01, 7.66, 26.38], [1.66, 6.73, 28.05], [0.01, 7.65, 29.78], [8.28, 0.96, 6.7], [6.62, 1.91, 8.36], [8.28, 0.95, 10.01], [6.62, 1.91, 13.29], [8.27, 0.96, 14.95], [6.62, 1.91, 16.61], [8.27, 0.96, 19.85], [6.62, 1.91, 21.51], [8.27, 0.96, 23.17], [6.64, 1.9, 26.41], [8.28, 0.96, 28.1], [6.62, 1.96, 29.77], [6.62, 3.82, 6.7], [4.97, 4.78, 8.36], [6.62, 3.82, 10.01], [4.96, 4.78, 13.29], [6.62, 3.82, 14.95], [4.96, 4.78, 16.61], [6.62, 3.82, 19.85], [4.96, 4.78, 21.51], [6.62, 3.82, 23.17], [4.98, 4.79, 26.33], [6.59, 3.83, 28.02], [4.98, 4.79, 29.73], [4.97, 6.69, 6.7], [3.31, 7.64, 8.36], [4.97, 6.69, 10.01], [3.31, 7.64, 13.29], [4.96, 6.69, 14.95], [3.31, 7.64, 16.61], [4.96, 6.69, 19.85], [3.31, 7.64, 21.51], [4.96, 6.69, 23.17], [3.3, 7.67, 26.4], [4.96, 6.67, 28.02], [3.35, 7.63, 29.77], [5.72, 3.78, 43.71], [6.95, 1.66, 43.71], [-1.73, 3.79, 43.07], [-2.97, 5.94, 42.92], [6.34, 2.72, 41.59], [5.1, 4.87, 41.42], [-2.35, 4.87, 40.74], [-1.11, 2.71, 40.74], [5.72, 3.79, 39.3], [6.96, 1.64, 39.3], [-1.73, 3.79, 38.59], [-2.97, 5.94, 38.46], [6.34, 2.72, 37.11], [5.09, 4.87, 36.98], [-2.36, 4.86, 36.25], [-1.11, 2.73, 36.26], [5.71, 3.79, 34.81], [6.94, 1.64, 34.82], [-1.74, 3.78, 34.1], [-3.0, 5.93, 33.98], [6.34, 2.69, 32.62], [5.09, 4.86, 32.19], [-2.27, 4.89, 31.86], [-1.11, 2.71, 31.85], [3.24, 8.08, 43.71], [4.47, 5.96, 43.71], [-4.21, 8.09, 43.07], [-0.49, 1.64, 42.92], [3.86, 7.02, 41.59], [7.58, 0.57, 41.42], [0.13, 0.57, 40.74], [-3.59, 7.01, 40.74], [3.23, 8.09, 39.3], [4.48, 5.94, 39.3], [-4.22, 8.09, 38.59], [-0.49, 1.64, 38.46], [3.85, 7.02, 37.11], [7.58, 0.57, 36.98], [0.13, 0.56, 36.26], [-3.59, 7.02, 36.25], [3.23, 8.08, 34.82], [4.47, 5.94, 34.8], [-4.23, 8.09, 34.1], [-0.5, 1.64, 34.01], [3.83, 7.03, 32.62], [7.57, 0.56, 32.54], [0.12, 0.57, 31.85], [-3.53, 7.07, 31.86], [2.0, 1.63, 43.71], [-1.74, 8.1, 43.71], [4.48, 1.64, 43.07], [3.23, 3.79, 42.92], [2.61, 0.57, 41.59], [1.37, 2.72, 41.42], [3.85, 2.72, 40.74], [5.1, 0.56, 40.74], [1.99, 1.64, 39.3], [-1.73, 8.09, 39.3], [4.47, 1.64, 38.59], [3.23, 3.79, 38.46], [2.61, 0.57, 37.11], [1.37, 2.72, 36.98], [3.86, 2.71, 36.25], [5.1, 0.57, 36.25], [2.0, 1.65, 34.84], [-1.73, 8.09, 34.84], [4.48, 1.64, 34.1], [3.26, 3.8, 33.99], [2.62, 0.56, 32.72], [1.37, 2.71, 32.56], [3.77, 2.64, 31.84], [5.11, 0.55, 31.76], [-0.48, 5.93, 43.71], [0.74, 3.81, 43.71], [2.0, 5.94, 43.07], [0.75, 8.09, 42.92], [0.13, 4.87, 41.59], [-1.11, 7.02, 41.42], [1.37, 7.02, 40.74], [2.62, 4.86, 40.74], [-0.49, 5.94, 39.3], [0.75, 3.79, 39.3], [1.99, 5.94, 38.59], [0.75, 8.09, 38.46], [0.13, 4.87, 37.11], [-1.11, 7.02, 36.98], [1.37, 7.01, 36.25], [2.62, 4.88, 36.25], [-0.49, 5.95, 34.84], [0.76, 3.79, 34.84], [1.99, 5.95, 34.1], [0.76, 8.1, 33.98], [0.13, 4.87, 32.71], [-1.1, 7.02, 32.54], [1.37, 7.04, 31.77], [2.51, 4.83, 31.84]], "largest_force_eV_per_A": 0.02}, "run_times": ["structure search with the learned potential PET-MAD and D3 (204 atoms): 209 s on 16 vCPUs (AMD EPYC).", "r²SCAN+rVV10 potentials and edges of a bulk crystal in our DFT code (6 atoms): 5 s on 16 vCPUs (AMD EPYC).", "HSE06 band edges of a bulk crystal in our DFT code (6 atoms): 9 s on 16 vCPUs (AMD EPYC).", "r²SCAN+rVV10 relaxation of a slab in our DFT code, 3 runs (96 to 204 atoms): 106 to 1,191 s each on 16 vCPUs (AMD EPYC).", "r²SCAN+rVV10 single point of a slab in our DFT code (204 atoms): 611 s on 60 vCPUs (AMD EPYC).", "r²SCAN+rVV10 single point of a slab in our DFT code, 2 runs (96 to 108 atoms): 172 to 177 s each on 16 vCPUs (AMD EPYC, Intel Xeon)."]}